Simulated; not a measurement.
{"series": "Adsorption of aniline on the H-ended close-packed faces of group IV", "what_changes": "the crystal", "about": "These values are gathered from the members' own records, and the series may have further members that aren't given here. A pair of members is compared in the methods that have both. The methods disagree on it if two put it in opposite orders, each by more than any stated margin, and it's otherwise too close to tell if one is within that margin. Signs are counted likewise. A percentage is null where the mean size is within the margin. Agreement between methods doesn't show that they're right.", "quantities": [{"quantity": "adsorption energy, in eV", "methods_and_checks": ["Plane-wave PAW DFT, with one adsorbate in a periodic slab's cell. A learned potential proposed the poses, r²SCAN+rVV10 relaxed the best, and the other functionals took its lowest structure, which they relaxed again on metals and left as it was elsewhere, so another form may be lower in them. Each value is for the lowest structure found in which the adsorbate stays whole, counted from the clean slab and the free adsorbate, and is negative for binding. A member that reacted in every start, or in effect in its lowest structure, is missing. Reactions weren't searched for and no barrier was calculated, so a member with no remark on a lower product may be only metastable too. Members can also differ in their cell, as each one's coverage shows, and unlike surfaces in their slab's thickness and in how fully they're ended."], "members": [{"member": "diamond(111), with one H on each top C atom", "note": "1.1 per nm²; no bond to the surface; its class is unchecked against measurements", "r²SCAN+rVV10": -0.54, "rev-vdW-DF2": -0.45, "RPBE-D3": -0.48, "HSE06-D3": -0.55, "ωB97M-V": -0.64}, {"member": "4H-SiC(000-1), with one H on each top C atom", "note": "1.0 per nm²; no bond to the surface; its class is unchecked against measurements", "r²SCAN+rVV10": -0.51, "rev-vdW-DF2": -0.47, "RPBE-D3": -0.55, "HSE06-D3": -0.64, "ωB97M-V": -0.62}, {"member": "4H-SiC(0001), with one H on each top Si atom", "note": "1.0 per nm²; no bond to the surface; its class is unchecked against measurements", "r²SCAN+rVV10": -0.46, "rev-vdW-DF2": -0.43, "RPBE-D3": -0.46, "HSE06-D3": -0.59, "ωB97M-V": -0.57}, {"member": "Si(111), with one H on each top Si atom", "note": "0.9 per nm²; no bond to the surface; its class is unchecked against measurements", "r²SCAN+rVV10": -0.4, "rev-vdW-DF2": -0.41, "RPBE-D3": -0.41, "HSE06-D3": -0.52, "ωB97M-V": -0.48}, {"member": "Ge(111), with one H on each top Ge atom", "note": "0.8 per nm²; no bond to the surface; its class is unchecked against measurements", "r²SCAN+rVV10": -0.4, "rev-vdW-DF2": -0.39, "RPBE-D3": -0.41, "HSE06-D3": -0.53, "ωB97M-V": -0.47}], "agreement": {"margin": 0.05, "all methods": {"on_each_member's_sign": {"agree": 5, "disagree": 0}, "on_each_pair's_order": {"agree": 2, "disagree": 0, "too_close_to_tell": 8}}, "rev-vdW-DF2 against r²SCAN+rVV10": {"on_each_member's_sign": {"agree": 5, "disagree": 0}, "on_each_pair's_order": {"agree": 3, "disagree": 0, "too_close_to_tell": 7}, "mean_difference": 0.032, "mean_absolute_difference_as_percent_of_the_mean_size": 7.8, "mean_absolute_difference_in_changes_between_members_as_percent_of_their_mean_size": 59.0}, "RPBE-D3 against r²SCAN+rVV10": {"on_each_member's_sign": {"agree": 5, "disagree": 0}, "on_each_pair's_order": {"agree": 4, "disagree": 0, "too_close_to_tell": 6}, "mean_difference": 0.0, "mean_absolute_difference_as_percent_of_the_mean_size": 5.2, "mean_absolute_difference_in_changes_between_members_as_percent_of_their_mean_size": 53.8}, "HSE06-D3 against r²SCAN+rVV10": {"on_each_member's_sign": {"agree": 5, "disagree": 0}, "on_each_pair's_order": {"agree": 4, "disagree": 0, "too_close_to_tell": 6}, "mean_difference": -0.104, "mean_absolute_difference_as_percent_of_the_mean_size": 22.5, "mean_absolute_difference_in_changes_between_members_as_percent_of_their_mean_size": 64.1}, "ωB97M-V against r²SCAN+rVV10": {"on_each_member's_sign": {"agree": 5, "disagree": 0}, "on_each_pair's_order": {"agree": 7, "disagree": 0, "too_close_to_tell": 3}, "mean_difference": -0.094, "mean_absolute_difference_as_percent_of_the_mean_size": 20.3, "mean_absolute_difference_in_changes_between_members_as_percent_of_their_mean_size": 28.2}}}]}